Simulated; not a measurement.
{"material": "I4₁/amd Mo₂N(101) on C2/c VS₄(11-1)", "family": "metals on semiconductors and insulators", "design": {"substrate": "VS4", "film": "Mo2N", "fit": 1}, "method": "One abrupt interface between two stoichiometric slabs in vacuum, at 0 K, with the film strained to the substrate. Indices are on the axes of each space group's standard setting. Each crystal was relaxed beforehand in r²SCAN+rVV10 in VASP. The learned potential PET-MAD ranked its faces and endings, and with D3 chose the arrangement, and but for magnetic metals and some other magnets set the film's thinning and inner displacements and each slab's far face, which DFT holds as they are. r²SCAN+rVV10 in our DFT code (PAW, 480 eV, dipole correction) relaxed up to 6 Å on each side of the interface, and the same atoms of each slab alone, for up to three pairs of endings. The values are those of the pair with the highest work of separation less the cost of its two cuts, which is the potential's less what the bare slabs gain in DFT. That pair's bare film is then compared, by its shape, with a table, made once beforehand, of the substrates that this library's calculations relaxed for the same cut of its face. Here the most like of them lies clearly above the lowest in a cell that tiles this one, of those with no more paired anions. So the film is also started from that lowest slab, strained to fit, and relaxed and run in the same way as the search's. It ends 0.39 J/m² lower, so the work of separation, the film's bare levels and the dipole are that film's. Band edges are those of the unstrained bulk crystals in HSE06, plus any spin–orbit shift, lined up by the atoms' potentials in each slab's middle, and followed to the interface along any field there.", "check_against_measurements": {"summary": "The barriers were compared with published measurements on 249 pairs, whatever face was measured and with a pair's two barriers related by its measured gap, and were 0.45 eV off for electrons and 0.53 for holes (root mean square), with the largest misses on wide gaps. Their differences between two substrates under one metal beat predicting none, though for electrons only narrowly without the gaps of over 5 eV, but those between two metals on one substrate didn't: they were 0.44 eV off against 0.38, though 70% of those measured at 0.2 eV or more had the right sign. The works were compared with those of 62 pairs, mostly from liquid drops on ceramics or glass and then raised by 28% (the median by which the solid metals' calculated surface energies exceed their liquids' measured surface tensions), and were 0.76 J/m² too high on average, most of all on nitrides, SiC and diamond, and their differences were worse than predicting none (1.04 against 0.54 J/m²). The dipole is unchecked. Where two metals' barriers were calculated to differ by 0.65 eV or more, the measured difference was typically a third of that, so a ranking of metals is the calculation's, and may not hold in real contacts. The 25 electron barriers that were calculated at 0.6 eV or less, with 1.5 eV or more for holes, were 0.5 eV too low on average. About a fifth of the library was added after this comparison: most of its magnets, ordered alloys and semimetals, every crystal of over 24 atoms, and those with Pr, Nd or a noble gas. Eleven electron barriers with those metals, seven of them Cr's, were then 0.77 eV off, or 0.43 without Cr on BN, which was 2.2 eV too low. Three more were stopped unfinished.", "properties": {"electron barrier": {"bar": "missed, with an error in a change of substrate of 0.63 eV, against a bar of 0.40 and 1.31 for predicting no change", "least_change_taken_as_resolved": "0.65 eV"}, "hole barrier": {"bar": "missed, with an error in a change of substrate of 0.80 eV, against a bar of 0.40 and 1.71 for predicting no change", "least_change_taken_as_resolved": "0.8 eV"}}, "failed": {"a barrier's change between two metals on one substrate": "an error of 0.44 eV, against a bar of 0.40 and 0.38 for predicting no change", "work of separation": "an error in a change of 1.04 J/m², against a bar of 0.45 and 0.54 for predicting no change"}}, "known_limit": "Against measurements of liquid metals on crystals with a gap, this method's works of separation did worse than predicting no change. They are those of ideal, clean faces, and can be many times the measured ones, above all on diamond, SiC and nitrides.", "warnings": ["Nothing tests how far the two crystals would react in time, or whether this interface could be grown. Other faces, endings or oxygen contents can give very different values."], "caution": "Some of these results are doubtful; see the notes after them.", "substrate": {"formula": "VS4", "space_group": "C2/c", "lattice_lengths_A": [12.632, 10.431, 6.786], "face": "(11-1)", "cells_in_the_ending": 1, "outer_planes_before_relaxing": "S₃, S₂ at 0.6 Å, S₃ at 1.1 Å, V₄ at 1.9 Å", "on_the_relaxed_bare_face": "each element's outermost atom lies at a depth of 0.0 Å for S and 1.9 Å for V", "hse06_gap_eV": 1.55, "r2scan_rvv10_gap_without_spin_orbit_coupling_eV": 1.04, "spin_orbit_coupling_included": false, "bare_ionisation_energy_eV": 5.35, "bare_electron_affinity_eV": 3.8}, "film": {"formula": "Mo2N", "space_group": "I4_1/amd", "lattice_lengths_A": [4.255, 4.255, 7.913], "face": "(101)", "cells_in_the_ending": 1, "outer_planes_before_relaxing": "Mo, Mo at 0.8 Å, MoN at 1.8 Å, MoN at 2.8 Å", "on_the_relaxed_bare_face": "each element's outermost atom lies at a depth of 0.0 Å for N and 0.2 Å for Mo", "note": "The lattice lengths are the unstrained crystal's, and the bare levels the strained film's.", "bare_work_function_eV": 3.87}, "fit": "4 cells of Mo₂N(101) on 1 of VS₄(11-1), with [010] along [1-10], in 73.8 Å² and 176 atoms; the film is strained by +1.3% and −4.7% in the plane and +1.7% along its normal", "values": {"electron_barrier_eV": 1.05, "hole_barrier_eV": 0.51, "work_of_separation_J_per_m2": 3.24, "shortest_distance_across_A": 2.35, "interface_dipole_eV": -0.97}, "standard_errors": {}, "definitions": {"electron_barrier_eV": "The substrate's conduction edge less the Fermi level.", "hole_barrier_eV": "The Fermi level less the substrate's valence edge.", "work_of_separation_J_per_m2": "The energy to part the interface into two relaxed slabs, with the film still strained.", "shortest_distance_across_A": "The shortest distance between an atom of the substrate and one of the film.", "interface_dipole_eV": "How far joining raises the film's levels against the substrate's, from where a common vacuum level puts them."}, "search": ["the learned potential PET-MAD, with D3's dispersion, relaxed 48 placings of 3 pairs of endings, and has a work of separation of 3.91 J/m² for this one, against its own bare slabs", "VS₄ ends, before relaxing and in one cell of its face, in S₃, S₂ at 0.6 Å, S₃ at 1.1 Å, V₄ at 1.9 Å", "Mo₂N ends, before relaxing and in one cell of its face, in Mo, Mo at 0.8 Å, MoN at 1.8 Å, MoN at 2.8 Å"], "other_endings": [], "bonding": "shortest distance across 2.35 Å (Mo–S, the film's atom first); contacts within 1.17 times their covalent radii and 0.7 Å of both atoms' shortest: Mo–S 29.8 per nm² at 2.35–2.86 Å", "structure": {"cell_A": [[8.191, 0.0, 0.0], [0.386, 9.016, 0.0], [0.0, 0.0, 50.4]], "symbols": "S S S S S S S S V V V V S S S S S S S S S S S S S S S S V V V V S S S S S S S S S S S S S S S S V V V V S S S S S S S S S S S S S S S S V V V V S S S S S S S S Mo N N Mo Mo Mo Mo N N Mo Mo Mo Mo N N Mo Mo Mo Mo N N Mo Mo Mo Mo N N Mo Mo Mo Mo N N Mo Mo Mo Mo N N Mo Mo Mo Mo N N Mo Mo Mo Mo N N Mo Mo Mo Mo N N Mo Mo Mo Mo N N Mo Mo Mo Mo N N Mo Mo Mo Mo N N Mo Mo Mo Mo N N Mo Mo Mo Mo N N Mo Mo Mo Mo N N Mo Mo Mo", "substrate_atoms": 80, "positions_from_the_learned_potential_A": [[8.23, 4.47, 7.25], [1.7, 1.77, 7.25], [4.49, 8.75, 7.28], [3.17, 3.03, 7.83], [5.24, 5.63, 7.89], [7.13, 3.15, 8.32], [3.03, 7.84, 8.35], [7.68, 7.79, 8.36], [7.26, 5.57, 9.12], [1.18, 3.15, 9.11], [2.95, 1.05, 9.13], [5.44, 7.63, 9.14], [5.03, 5.41, 9.9], [1.48, 5.37, 9.9], [5.19, 1.03, 9.92], [7.47, 7.57, 10.36], [0.95, 1.18, 10.41], [8.23, 4.45, 10.98], [2.45, 2.43, 10.98], [4.46, 8.75, 11.0], [1.91, 7.7, 12.79], [3.53, 5.01, 12.8], [5.95, 3.01, 12.81], [5.02, 6.27, 13.34], [7.11, 8.91, 13.4], [0.79, 6.42, 13.87], [4.52, 2.08, 13.89], [0.98, 2.04, 13.92], [0.93, 8.84, 14.65], [3.04, 6.4, 14.65], [4.82, 4.32, 14.67], [6.93, 1.88, 14.67], [6.88, 8.68, 15.4], [3.34, 8.64, 15.43], [7.07, 4.29, 15.45], [0.75, 1.81, 15.92], [2.84, 4.45, 15.98], [1.91, 7.71, 16.51], [4.33, 5.71, 16.52], [5.95, 3.01, 16.53], [3.46, 1.95, 18.42], [5.47, 8.28, 18.43], [7.89, 6.27, 18.43], [6.57, 0.52, 18.97], [0.47, 3.16, 19.03], [2.34, 0.67, 19.5], [6.46, 5.34, 19.51], [2.92, 5.31, 19.54], [2.48, 3.09, 20.28], [4.59, 0.65, 20.28], [6.76, 7.58, 20.29], [0.67, 5.15, 20.29], [0.24, 2.93, 21.02], [4.89, 2.89, 21.06], [0.82, 7.56, 21.07], [2.68, 5.08, 21.54], [4.78, 7.71, 21.6], [3.46, 1.96, 22.14], [6.27, 8.97, 22.14], [7.89, 6.28, 22.15], [5.46, 5.41, 24.22], [6.93, 2.58, 23.96], [1.1, 0.59, 23.99], [0.18, 3.9, 24.52], [2.07, 6.35, 24.71], [4.14, 3.96, 24.79], [8.36, 8.74, 25.28], [4.72, 8.3, 25.34], [3.97, 6.17, 25.85], [6.38, 3.87, 25.84], [8.24, 1.98, 25.85], [2.57, 8.35, 25.67], [2.55, 7.07, 27.66], [6.88, 7.16, 27.67], [2.3, 1.72, 26.63], [4.34, 0.15, 28.67], [6.04, 1.76, 26.72], [4.78, 4.73, 27.51], [8.1, 3.8, 27.51], [0.28, 0.22, 28.71], [4.53, 1.78, 42.91], [6.57, 1.79, 43.15], [4.87, 8.92, 42.3], [6.53, 0.01, 42.11], [6.63, 2.7, 41.24], [4.52, 1.0, 40.37], [4.64, 3.84, 39.47], [6.69, 3.67, 39.3], [4.54, 1.97, 38.49], [6.59, 1.81, 38.29], [4.46, 0.14, 37.42], [4.6, 2.93, 36.57], [6.57, 1.27, 35.7], [4.52, 1.14, 35.49], [4.63, 3.96, 34.68], [6.67, 3.83, 34.48], [4.55, 2.09, 33.64], [6.55, 0.45, 32.8], [6.65, 3.05, 31.85], [4.61, 3.18, 31.74], [6.49, 1.29, 30.68], [4.43, 1.31, 30.86], [4.45, 3.8, 29.67], [6.61, 2.5, 28.96], [2.67, 6.29, 42.91], [4.71, 6.3, 43.15], [2.63, 4.41, 42.3], [4.67, 4.51, 42.11], [4.78, 7.21, 41.24], [2.67, 5.51, 40.37], [2.79, 8.35, 39.47], [4.83, 8.17, 39.3], [2.68, 6.48, 38.49], [4.73, 6.31, 38.29], [2.6, 4.65, 37.42], [2.75, 7.44, 36.57], [4.72, 5.78, 35.7], [2.67, 5.65, 35.49], [2.77, 8.47, 34.68], [4.82, 8.34, 34.48], [2.68, 6.6, 33.64], [4.69, 4.93, 32.81], [4.78, 7.5, 31.79], [2.73, 7.71, 31.74], [4.68, 5.65, 30.71], [2.65, 5.78, 31.02], [2.73, 8.29, 29.75], [4.84, 6.7, 28.94], [0.43, 1.78, 42.91], [2.47, 1.79, 43.15], [0.77, 8.92, 42.3], [2.43, 0.01, 42.11], [2.54, 2.7, 41.24], [0.43, 1.0, 40.37], [0.55, 3.84, 39.47], [2.59, 3.67, 39.3], [0.44, 1.97, 38.49], [2.49, 1.81, 38.29], [0.36, 0.14, 37.42], [0.51, 2.93, 36.57], [2.48, 1.27, 35.7], [0.43, 1.14, 35.49], [0.53, 3.96, 34.68], [2.58, 3.83, 34.48], [0.43, 2.1, 33.64], [2.45, 0.44, 32.81], [2.56, 3.02, 31.82], [0.52, 3.21, 31.75], [2.38, 1.17, 30.74], [0.34, 1.37, 30.84], [0.66, 3.89, 29.74], [2.53, 2.2, 28.98], [6.77, 6.29, 42.91], [0.62, 6.3, 43.15], [6.72, 4.41, 42.3], [0.58, 4.51, 42.11], [0.68, 7.21, 41.24], [6.76, 5.51, 40.37], [6.88, 8.35, 39.47], [0.74, 8.17, 39.3], [6.78, 6.48, 38.49], [0.64, 6.31, 38.29], [6.7, 4.65, 37.42], [6.84, 7.44, 36.57], [0.62, 5.78, 35.7], [6.76, 5.65, 35.49], [6.87, 8.47, 34.68], [0.72, 8.34, 34.48], [6.77, 6.6, 33.63], [0.6, 4.95, 32.83], [0.68, 7.53, 31.79], [6.82, 7.72, 31.72], [0.59, 5.68, 30.8], [6.71, 5.81, 30.95], [6.83, 8.37, 29.74], [0.61, 6.69, 29.08]], "relaxed_positions_A": [[8.23, 4.47, 7.25], [1.7, 1.77, 7.25], [4.49, 8.75, 7.28], [3.17, 3.03, 7.83], [5.24, 5.63, 7.89], [7.13, 3.15, 8.32], [3.03, 7.84, 8.35], [7.68, 7.79, 8.36], [7.26, 5.57, 9.12], [1.18, 3.15, 9.11], [2.95, 1.05, 9.13], [5.44, 7.63, 9.14], [5.03, 5.41, 9.9], [1.48, 5.37, 9.9], [5.19, 1.03, 9.92], [7.47, 7.57, 10.36], [0.95, 1.18, 10.41], [8.23, 4.45, 10.98], [2.45, 2.43, 10.98], [4.46, 8.75, 11.0], [1.91, 7.7, 12.79], [3.53, 5.01, 12.8], [5.95, 3.01, 12.81], [5.02, 6.27, 13.34], [7.11, 8.91, 13.4], [0.79, 6.42, 13.87], [4.52, 2.08, 13.89], [0.98, 2.04, 13.92], [0.93, 8.84, 14.65], [3.04, 6.4, 14.65], [4.82, 4.32, 14.67], [6.93, 1.88, 14.67], [6.88, 8.68, 15.4], [3.34, 8.64, 15.43], [7.07, 4.29, 15.45], [0.75, 1.81, 15.92], [2.84, 4.45, 15.98], [1.91, 7.71, 16.51], [4.33, 5.71, 16.52], [5.95, 3.01, 16.53], [3.46, 1.95, 18.42], [5.47, 8.28, 18.43], [7.89, 6.27, 18.43], [6.57, 0.52, 18.97], [0.47, 3.16, 19.03], [2.34, 0.67, 19.5], [6.46, 5.34, 19.51], [2.92, 5.31, 19.54], [2.48, 3.09, 20.28], [4.59, 0.65, 20.28], [6.76, 7.58, 20.29], [0.67, 5.15, 20.29], [0.24, 2.93, 21.02], [4.89, 2.89, 21.06], [0.82, 7.56, 21.07], [2.68, 5.08, 21.54], [4.78, 7.71, 21.6], [3.46, 1.96, 22.14], [6.27, 8.97, 22.14], [7.89, 6.28, 22.15], [5.47, 5.46, 24.29], [6.96, 2.61, 24.0], [1.12, 0.62, 24.08], [0.2, 3.92, 24.58], [2.12, 6.43, 24.67], [4.16, 3.98, 24.81], [8.33, 8.76, 25.33], [4.69, 8.32, 25.41], [3.92, 6.18, 25.89], [6.36, 3.87, 25.9], [8.19, 2.0, 25.94], [2.56, 8.34, 25.77], [2.56, 7.05, 27.75], [6.85, 7.13, 27.79], [2.28, 1.82, 26.73], [4.34, 0.17, 28.71], [5.97, 1.77, 26.75], [4.74, 4.73, 27.55], [8.04, 3.8, 27.57], [0.24, 0.29, 28.72], [4.53, 1.77, 42.96], [6.57, 1.78, 43.2], [4.87, 8.91, 42.36], [6.53, -0.01, 42.16], [6.64, 2.69, 41.29], [4.53, 0.99, 40.42], [4.65, 3.83, 39.52], [6.7, 3.65, 39.35], [4.54, 1.96, 38.55], [6.59, 1.79, 38.34], [4.46, 0.13, 37.47], [4.61, 2.92, 36.62], [6.58, 1.26, 35.75], [4.53, 1.13, 35.54], [4.63, 3.95, 34.74], [6.68, 3.82, 34.53], [4.55, 2.09, 33.69], [6.56, 0.45, 32.86], [6.65, 3.12, 31.91], [4.61, 3.17, 31.82], [6.51, 1.34, 30.78], [4.47, 1.29, 30.92], [4.59, 3.87, 29.74], [6.62, 2.38, 28.97], [2.68, 6.28, 42.96], [4.72, 6.29, 43.2], [2.63, 4.4, 42.36], [4.68, 4.5, 42.16], [4.78, 7.2, 41.29], [2.67, 5.5, 40.42], [2.79, 8.34, 39.52], [4.84, 8.16, 39.35], [2.69, 6.46, 38.55], [4.74, 6.3, 38.34], [2.61, 4.64, 37.47], [2.75, 7.43, 36.62], [4.72, 5.77, 35.75], [2.67, 5.64, 35.54], [2.78, 8.46, 34.74], [4.82, 8.32, 34.53], [2.69, 6.6, 33.68], [4.69, 4.97, 32.89], [4.78, 7.58, 31.85], [2.74, 7.71, 31.76], [4.71, 5.66, 30.8], [2.68, 5.8, 30.97], [2.69, 8.38, 29.82], [4.79, 6.71, 29.01], [0.44, 1.77, 42.96], [2.48, 1.78, 43.2], [0.78, 8.91, 42.36], [2.44, -0.01, 42.16], [2.54, 2.69, 41.29], [0.43, 0.99, 40.42], [0.55, 3.83, 39.52], [2.6, 3.65, 39.35], [0.45, 1.96, 38.55], [2.5, 1.79, 38.34], [0.37, 0.13, 37.47], [0.51, 2.92, 36.62], [2.48, 1.26, 35.75], [0.43, 1.13, 35.54], [0.54, 3.95, 34.74], [2.58, 3.82, 34.53], [0.46, 2.09, 33.69], [2.46, 0.47, 32.87], [2.56, 3.09, 31.89], [0.51, 3.21, 31.81], [2.42, 1.27, 30.78], [0.38, 1.33, 30.91], [0.62, 3.97, 29.82], [2.57, 2.38, 29.06], [6.77, 6.28, 42.96], [0.62, 6.29, 43.2], [6.73, 4.4, 42.36], [0.58, 4.5, 42.16], [0.69, 7.2, 41.29], [6.77, 5.5, 40.42], [6.89, 8.34, 39.52], [0.74, 8.16, 39.35], [6.78, 6.46, 38.55], [0.64, 6.3, 38.34], [6.7, 4.64, 37.47], [6.85, 7.43, 36.62], [0.63, 5.77, 35.75], [6.77, 5.64, 35.54], [6.87, 8.46, 34.74], [0.73, 8.32, 34.53], [6.78, 6.61, 33.69], [0.6, 4.98, 32.9], [0.69, 7.63, 31.82], [6.82, 7.71, 31.75], [0.62, 5.72, 30.92], [6.73, 5.81, 30.95], [6.82, 8.44, 29.81], [0.61, 6.7, 29.15]], "largest_force_eV_per_A": 0.065}, "notes_on_the_results": {"warnings": ["The joined cell has rearranged, moving an atom of S in VS₄ by 1.8 Å, and another search could end elsewhere.", "The crystals have begun to react or mix, and the values include that. These atoms have lost at least half of their shortest bonds to their own crystal, and are bonded to the other: 8 S of VS₄ (from S to Mo).", "Alone, the slab of Mo₂N has rearranged, moving an atom of N by 2.5 Å. Its bare levels are that slab's, and the work is measured against it.", "The joined cell is the search's own, and wasn't started again from the lower bare film, so it may not be the lowest. A lower one would have a higher work, and could have another line-up and dipole.", "The comparison with measurements had each search's own bare slabs and joined cell, so it doesn't test a work that is found this way."]}, "run_times": ["structure search with the learned potential PET-MAD and D3 (176 atoms): 530 s on 16 vCPUs (AMD EPYC).", "r²SCAN+rVV10 potentials and edges of a bulk crystal in our DFT code (20 atoms): 10 s on 16 vCPUs (AMD EPYC).", "HSE06 band edges of a bulk crystal in our DFT code (20 atoms): 15 s on 16 vCPUs (AMD EPYC).", "r²SCAN+rVV10 relaxation of a slab in our DFT code, 3 runs (80 to 176 atoms): 56 to 907 s each on 16 vCPUs (AMD EPYC, Intel Xeon).", "r²SCAN+rVV10 single point of a slab in our DFT code (176 atoms): 156 s on 60 vCPUs (AMD EPYC).", "r²SCAN+rVV10 single point of a slab in our DFT code, 2 runs (80 to 96 atoms): 117 to 145 s each on 16 vCPUs (Intel Xeon).", "r²SCAN+rVV10 relaxation of the film that starts from the table's slab in our DFT code (96 atoms): 181 s on 16 vCPUs (Intel Xeon).", "r²SCAN+rVV10 single point of the film that starts from the table's slab in our DFT code (96 atoms): 94 s on 16 vCPUs (Intel Xeon).", "HSE06 band edges of VS₄, at listed points and over the zone, in our DFT code (20 atoms): 30 s on 16 vCPUs (AMD EPYC)."]}